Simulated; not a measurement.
{"formula": "BaYNi2P2", "space_group": "P-3m1", "property": "plasma frequency and Fermi velocity", "method": {"name": "r²SCAN", "program": "The DFT code and BoltzTraP2 26.3.1", "known_error": "In our tests on 28 metals, its plasma frequencies missed the measured ones by 13% in the median and were mostly too high, most of all in the magnets Fe and FeSn, at 1.7 and 2.6 times the measured."}, "notes": ["BoltzTraP2 interpolated the bands from 556 irreducible k-points. The sums over the Fermi surface are at 300 K, without spin–orbit coupling. The plasma frequency is Drude's, unscreened. All electrons are taken to have one mean free path λ, which isn't calculated. Correlations that make electrons heavier are left out."], "structure": {"cell": {"a": 3.926, "c": 8.663}, "sites": [["Ba", "1a", 0, 0, 0], ["Y", "1b", 0, 0, 0.5], ["Ni", "2d", "1/3", "2/3", 0.2786], ["P", "2d", "1/3", "2/3", 0.7181]], "relaxed_in": "r²SCAN", "starting_structure": "a guess, made by putting other elements into a known structure and scaling its cell"}, "values": {"plasma_frequency_eV": 3.76, "rms_fermi_velocity_1e5_m_per_s": 5.79, "resistivity_times_mean_free_path_1e-16_ohm_m2": 20.5, "lowest_plasma_frequency_eV": 1.57, "highest_plasma_frequency_eV": 4.48, "resistivity_times_mean_free_path_along_best_axis_1e-16_ohm_m2": 14.6, "resistivity_times_mean_free_path_along_worst_axis_1e-16_ohm_m2": 109}, "ground_state": {"method": "r²SCAN", "program": "dft", "energy_above_hull_meV_per_atom": 63, "magnetic_order": "none"}, "notes_on_the_results": {"notes": ["The plasma frequency is 4.48 eV in the ab plane and 1.57 along c, with a root mean square of 3.76. On their own k-mesh, these sums have 0.31 states per eV and atom at the Fermi level.", "The resistivity times λ is 14.6 × 10⁻¹⁶ Ω m² in the ab plane and 109 along c, with a harmonic mean of 20.5."]}, "run_times": {"this_property": ["r²SCAN single point with band energies, 2 runs (6 atoms, 450 k-points): 15 s (bands at 100 k-points) and 20 s (bands at 202 k-points) on 4 vCPUs (AMD EPYC).", "r²SCAN single point with band energies, 3 runs (6 atoms, 450 k-points): from 10 s (bands at 320 k-points) to 14 s (bands at 556 k-points) on 16 vCPUs (AMD EPYC), summing to 37 s.", "BoltzTraP2, band interpolation and Boltzmann transport, 3 runs (6 atoms, 5 bands): from 6 s (100 irreducible k-points) to 7 s (556 irreducible k-points) on 4 vCPUs (AMD EPYC), summing to 19 s.", "Together these used 13 vCPU-minutes."]}}